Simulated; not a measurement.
{"property": "how strain changes a point defect's energies", "host": "crystalline InGaZnO4 with Ga and Zn ordered", "formula": "InGaZnO4", "defect": "an interstitial O paired with an interstitial O", "symbol": "O_i–O_i", "method": "Plane-wave PAW DFT, in a supercell of 168 sites with one k-point away from Γ, Gaussian smearing of 0.01 eV and no symmetry, at 0 K and without vibrations, dispersion or spin–orbit coupling. Each charge starts from its own lowest site, structure and spin, which a search of many sites, rebonded shapes and random moves had found in r²SCAN and HSE06, without strain and with an older build. HSE06 relaxed the atoms to 0.005 eV/Å without strain, and to 0.01 at each strain of the series. DD-r²SCAN and r²SCAN each moved the atoms again, without strain. Each method has its own lattice and elastic constants, and its cutoff's middle is 510 eV in HSE06, 570 eV in DD-r²SCAN and 570 eV in r²SCAN. DD-r²SCAN is a dielectric-dependent global hybrid on r²SCAN, whose 24.7% of exact exchange is the inverse of r²SCAN's optical permittivity. Each relaxed cell was searched for lower electronic states. A strained one starts from the unstrained structure and magnetic order, so another form may come lower under strain. Dipoles come from the stress less the perfect supercell's, averaged over the defect's own symmetry. Charged formation energies have Kumagai and Oba's correction, with r²SCAN's static permittivity and its slope in the strain. Their dipoles take the band edge's own slope, in place of the program's estimated offset.", "known_error": "Against measurements, and as a share of their mean size, HSE06 missed the volumes of 12 dopants in Si, Ge, GaAs and diamond by 20% on average, the pressure shifts of 16 levels in Si, Ge, GaAs and InP by 19%, and the traceless dipoles of 6 defects in Si and diamond by 26%, with every clear sign right. Most of those levels' shifts are largely the band's own. No other host was checked, and so no oxide or nitride.", "definitions": "Strain and stress are positive in tension. The conventional cell's a lies along x and its b in the plane of x and y, and tensors are listed as xx, yy, zz, yz, xz and xy. The elastic dipole is minus the formation energy's slope in the strain, with the atoms' chemical potentials fixed. The relaxation volume is that energy's slope in the pressure, where 1 Å³ is 6.24 meV/GPa. It's the crystal's change of volume at a fixed number of sites. An atom's listed neighbours are only its nearest, and may leave out bonds that are over about a tenth longer. A charged defect's values depend on where its electrons go, and have the Fermi level tied to the valence band's top unless they name the conduction band. Where a strain splits either edge, dipoles and slopes take its mean, while the series takes the highest valence state and the lowest conduction one. Under biaxial strain the crystal is a film on the named plane with a free face, and under uniaxial stress a bar along the named direction with free sides, both by linear elasticity. The values hold only for the printed form and its copies under the host's symmetry. Any form on an unlike site or along an unlike bond wasn't strained, though it can lie close in energy and have slopes of the other sign.", "notes": ["At the charge +2: In the search this pair lay above its separated parts at every Fermi level, so it isn't bound, and would last only while they can't move.", "At the charge 0: In the search this pair lay above its separated parts at every Fermi level, so it isn't bound, and would last only while they can't move."], "host_crystal": {"space_group": "P2/m", "a_b_c_Å": {"HSE06": [5.751, 3.292, 8.862], "DD-r²SCAN": [5.718, 3.272, 8.774], "r²SCAN": [5.758, 3.296, 8.828]}, "β_in_HSE06_degrees": 103.1, "volume_per_atom_Å3": {"HSE06": 11.67, "DD-r²SCAN": 11.42, "r²SCAN": 11.65}, "bulk_modulus_GPa": {"HSE06": 171, "DD-r²SCAN": 189, "r²SCAN": 176}, "elastic_constants_in_HSE06_GPa": {"C11": 278, "C12": 146, "C13": 133, "C15": 8, "C22": 283, "C23": 132, "C25": -10, "C33": 206, "C35": 2, "C44": 73, "C46": -11, "C55": 71, "C66": 66}, "band_gap_eV": {"HSE06": 3.03, "DD-r²SCAN": 4.2, "r²SCAN": 1.79}, "gap_under_pressure_meV_per_GPa": {"HSE06": 23.1, "DD-r²SCAN": 23.0, "r²SCAN": 19.7}, "dipole_to_add_per_unit_charge_for_the_conduction_band_in_HSE06_eV": [6.1, 8.3, 1.0, 0.0, 0.0, 0.0]}, "states": [{"charge": 2, "net_spin_μB": 0, "structure_in_HSE06": {"point_group_within_0.1_Å": "1", "in_words": "One O lies between the sites, with 1 O at 1.43 Å, 1 Ga at 1.86 Å and 1 Zn at 2.03 Å. One O lies between the sites, with 2 O at 1.41 to 1.42 Å and 1 In at 2.24 Å. The host's other largest moves are O by 0.82 Å, Zn by 0.60 Å, In by 0.55 Å and O by 0.46 Å.", "nearest_atoms_Å": ["O -0.07 0.79 -1.58", "O 0.06 -0.79 1.60", "O -0.67 0.65 -0.31", "O 0.40 2.11 -1.75", "O 0.42 -1.82 2.54", "Ga -0.80 0.44 2.70", "Zn 0.38 -1.64 -0.22", "In -0.74 -0.04 -3.56", "Zn 0.47 2.21 0.36"]}, "Bader_charges_and_volumes_in_HSE06": "O -0.71 e and 11.0 Å³; O -0.17 e and 8.4 Å³; the perfect host's Ga +1.99 e and 8.0 Å³; the perfect host's In +1.98 e and 11.6 Å³; the perfect host's O -1.33 e and 13.1 Å³; the perfect host's Zn +1.35 e and 9.8 Å³", "elastic_dipole_eV": {"HSE06": [24.6, 27.2, 29.8, 3.8, 5.8, -1.3], "DD-r²SCAN": [25.3, 28.4, 31.0, 3.9, 5.8, -1.2], "r²SCAN": [24.7, 27.6, 30.6, 3.6, 5.0, -1.1]}, "relaxation_volume_Å3": {"HSE06": 26.1, "DD-r²SCAN": 24.5, "r²SCAN": 25.8}, "relaxation_volume_with_the_Fermi_level_at_the_conduction_band_Å3": {"HSE06": 33.5, "DD-r²SCAN": 31.9, "r²SCAN": 32.1}, "slopes_of_the_formation_energy": {"meV_per_%_of_biaxial_strain": {"(0 0 1)": {"HSE06": -138, "DD-r²SCAN": -161, "r²SCAN": -150}}, "meV_per_%_of_strain_under_uniaxial_stress": {"[1 0 0]": {"HSE06": -20, "DD-r²SCAN": -22, "r²SCAN": -20}}}}, {"charge": 0, "net_spin_μB": 0, "structure_in_HSE06": {"point_group_within_0.1_Å": "1", "in_words": "One O has 1 O at 1.43 Å, 1 Ga at 1.87 Å and 1 In at 2.24 Å, and lies 0.97 Å from a site of O, which in the perfect crystal has 4 neighbours at a mean 2.04 Å. One O has 1 O at 1.43 Å, 1 Ga at 1.87 Å and 1 Zn at 1.99 Å, and lies 0.78 Å from a site of O, which in the perfect crystal has 4 neighbours at a mean 2.04 Å. One O has 1 O at 1.42 Å, 1 Zn at 1.93 Å and 1 Ga at 1.97 Å, and lies 0.85 Å from a site of O, which in the perfect crystal has 4 neighbours at a mean 2.00 Å. In all, the count of empty sites is 0, and that of guests and atoms off their own sites 4. The host's other largest moves are Zn by 0.38 Å, O by 0.33 Å, Zn by 0.30 Å and Ga by 0.30 Å.", "nearest_atoms_Å": ["O -0.12 0.49 -0.70", "O -0.78 1.28 -1.68", "O 0.18 -0.39 1.64", "O 0.71 -1.38 0.76", "Ga -0.64 -2.65 0.97", "Ga -0.68 1.17 1.07", "Zn 0.60 -1.04 -1.64", "Zn 2.58 -0.79 1.06", "In 0.35 -0.71 3.86", "O -0.75 1.22 2.97"]}, "Bader_charges_and_volumes_in_HSE06": "O -0.72 e and 10.5 Å³; O -0.73 e and 10.1 Å³; O -0.71 e and 10.9 Å³", "elastic_dipole_eV": {"HSE06": [21.9, 27.9, 16.5, 0.6, 0.4, -3.4], "DD-r²SCAN": [23.0, 28.8, 16.9, 0.5, 0.5, -3.2], "r²SCAN": [21.5, 27.1, 16.1, 0.4, 0.5, -3.1]}, "relaxation_volume_Å3": {"HSE06": 19.2, "DD-r²SCAN": 18.2, "r²SCAN": 18.7}, "slopes_of_the_formation_energy": {"meV_per_%_of_biaxial_strain": {"(0 0 1)": {"HSE06": -286, "DD-r²SCAN": -310, "r²SCAN": -288}}, "meV_per_%_of_strain_under_uniaxial_stress": {"[1 0 0]": {"HSE06": -58, "DD-r²SCAN": -61, "r²SCAN": -56}}}}, {"charge": -2, "net_spin_μB": 0, "structure_in_HSE06": {"point_group_within_0.1_Å": "1", "in_words": "One O lies between the sites, with 2 Ga at 1.83 to 1.84 Å and 1 Zn at 1.94 Å. One O has 1 O at 1.46 Å, 1 Ga at 1.91 Å and 1 Zn at 2.08 Å, and lies 0.95 Å from a site of O, which in the perfect crystal has 4 neighbours at a mean 2.04 Å. One O has 1 O at 1.46 Å, 1 Ga at 1.93 Å and 1 Zn at 1.94 Å, and lies 0.88 Å from a site of O, which in the perfect crystal has 4 neighbours at a mean 2.04 Å. The host's other largest moves are O by 0.62 Å, O by 0.42 Å, Zn by 0.40 Å and O by 0.35 Å.", "nearest_atoms_Å": ["O -1.51 0.03 0.67", "O 0.67 -0.71 -0.54", "O 0.84 0.68 -0.13", "Ga -0.78 -1.61 0.30", "Ga -0.80 1.65 0.16", "Zn 2.61 0.04 0.29", "Zn -3.37 0.04 0.13", "Zn 0.40 -0.01 -2.48", "O -2.63 1.96 -0.38", "O -2.46 -1.96 -0.47", "O -0.71 -1.66 -2.70"]}, "Bader_charges_and_volumes_in_HSE06": "O -1.35 e and 11.1 Å³; O -0.74 e and 10.4 Å³; O -0.74 e and 10.3 Å³", "elastic_dipole_eV": {"HSE06": [22.5, 23.8, 11.6, 1.2, 1.1, 0.2], "DD-r²SCAN": [23.0, 24.2, 10.9, 1.1, 1.0, 0.0], "r²SCAN": [21.1, 22.0, 9.7, 1.1, 1.4, 0.1]}, "relaxation_volume_Å3": {"HSE06": 16.0, "DD-r²SCAN": 14.7, "r²SCAN": 14.6}, "relaxation_volume_with_the_Fermi_level_at_the_conduction_band_Å3": {"HSE06": 8.6, "DD-r²SCAN": 7.4, "r²SCAN": 8.2}, "slopes_of_the_formation_energy": {"meV_per_%_of_biaxial_strain": {"(0 0 1)": {"HSE06": -315, "DD-r²SCAN": -337, "r²SCAN": -312}}, "meV_per_%_of_strain_under_uniaxial_stress": {"[1 0 0]": {"HSE06": -98, "DD-r²SCAN": -100, "r²SCAN": -94}}}}], "levels": [{"transition": "(+2/0)", "notes": ["In r²SCAN it lies outside the gap."], "above_the_valence_band_eV": {"HSE06": 0.77, "DD-r²SCAN": 1.16, "r²SCAN": -0.25}, "growth_of_its_distance_from_the_valence_band_meV_per_GPa": {"HSE06": -22, "DD-r²SCAN": -20, "r²SCAN": -22}, "growth_of_its_distance_from_the_conduction_band_meV_per_GPa": {"HSE06": 45, "DD-r²SCAN": 43, "r²SCAN": 42}}, {"transition": "(0/-2)", "above_the_valence_band_eV": {"HSE06": 2.51, "DD-r²SCAN": 2.98, "r²SCAN": 1.43}, "growth_of_its_distance_from_the_valence_band_meV_per_GPa": {"HSE06": -10, "DD-r²SCAN": -11, "r²SCAN": -13}, "growth_of_its_distance_from_the_conduction_band_meV_per_GPa": {"HSE06": 33, "DD-r²SCAN": 34, "r²SCAN": 33}}], "agreement_of_the_methods": "Each of the defect's volumes and slopes has 3 methods. Of the 15 that aren't close to zero, they agree on every sign, and their range is a median 8% of the largest size. They agree on the order of the charges' volumes.", "series_in_HSE06": {"hydrostatic_pressure": {"volume_change_%": [-1.5, 0.0, 1.5], "pressure_GPa": [2.68, 0.0, -2.45], "band_gap_eV": [3.092, 3.032, 2.974], "charge_+2": {"change_in_formation_energy_meV": [421, 0, -412], "the_same_at_the_conduction_band_meV": [540, 0, -529], "mean_distance_from_O_to_its_1_nearest_O_Å": [1.43, 1.432, 1.433], "mean_distance_from_O_to_its_2_nearest_O_Å": [1.409, 1.411, 1.413]}, "charge_0": {"change_in_formation_energy_meV": [311, 0, -305], "mean_distance_from_O_to_its_1_nearest_O_Å": [1.425, 1.427, 1.43]}, "charge_-2": {"change_in_formation_energy_meV": [252, 0, -254], "mean_distance_from_O_to_its_2_nearest_Ga_Å": [1.835, 1.838, 1.841], "mean_distance_from_O_to_its_1_nearest_O_Å": [1.458, 1.458, 1.458]}, "(+2/0)_above_the_valence_band_eV": [0.714, 0.769, 0.823], "(0/-2)_above_the_valence_band_eV": [2.478, 2.507, 2.533]}, "biaxial_strain_on_(0 0 1)": {"strain_%": [-2.0, -1.0, 0.0, 1.0, 2.0], "stress_GPa": [-5.47, -2.64, 0.0, 2.47, 4.77], "volume_change_per_unit_strain": 0.71, "band_gap_eV": [3.303, 3.166, 3.032, 2.904, 2.783], "rise_of_the_valence_top_beyond_its_mean_slope_meV": [0, 0, 0, -1, -5], "charge_+2": {"change_in_formation_energy_meV": [286, 147, 0, -143, -283], "the_same_at_the_conduction_band_meV": [827, 414, 0, -400, -782], "mean_distance_from_O_to_its_1_nearest_O_Å": [1.431, 1.43, 1.432, 1.434, 1.436], "mean_distance_from_O_to_its_2_nearest_O_Å": [1.41, 1.411, 1.411, 1.412, 1.413]}, "charge_0": {"change_in_formation_energy_meV": [602, 294, 0, -279, -543], "mean_distance_from_O_to_its_1_nearest_O_Å": [1.427, 1.427, 1.427, 1.428, 1.429]}, "charge_-2": {"change_in_formation_energy_meV": [606, 313, 0, -322, -638], "mean_distance_from_O_to_its_2_nearest_Ga_Å": [1.839, 1.838, 1.838, 1.841, 1.844], "mean_distance_from_O_to_its_1_nearest_O_Å": [1.459, 1.459, 1.458, 1.461, 1.463]}, "(+2/0)_above_the_valence_band_eV": [0.927, 0.843, 0.769, 0.701, 0.639], "(0/-2)_above_the_valence_band_eV": [2.509, 2.517, 2.507, 2.486, 2.46]}, "uniaxial_stress_along_[1 0 0]": {"strain_%": [-1.0, 0.0, 1.0], "stress_GPa": [-1.73, 0.0, 1.7], "volume_change_per_unit_strain": 0.24, "band_gap_eV": [3.063, 3.032, 3.002], "charge_+2": {"change_in_formation_energy_meV": [21, 0, -26], "the_same_at_the_conduction_band_meV": [82, 0, -87], "mean_distance_from_O_to_its_1_nearest_O_Å": [1.431, 1.432, 1.432], "mean_distance_from_O_to_its_2_nearest_O_Å": [1.411, 1.411, 1.412]}, "charge_0": {"change_in_formation_energy_meV": [58, 0, -59], "mean_distance_from_O_to_its_1_nearest_O_Å": [1.427, 1.427, 1.428]}, "charge_-2": {"change_in_formation_energy_meV": [101, 0, -101], "mean_distance_from_O_to_its_2_nearest_Ga_Å": [1.84, 1.838, 1.835], "mean_distance_from_O_to_its_1_nearest_O_Å": [1.458, 1.458, 1.46]}, "(+2/0)_above_the_valence_band_eV": [0.788, 0.769, 0.753], "(0/-2)_above_the_valence_band_eV": [2.529, 2.507, 2.487]}}, "run_times": ["HSE06 relaxation and search for lower states of the perfect supercell, in the DFT code (168 atoms): 39 s on one H100.", "HSE06 relaxation and search for lower states, in the DFT code, 2 runs (170 atoms): 32 to 41 s each on one H200.", "HSE06 relaxations and searches for lower states under strain of the perfect supercell, in the DFT code, 3 runs (168 atoms): 62 to 110 s each on one H200.", "HSE06 relaxations and searches for lower states under strain, in the DFT code, 3 runs (170 atoms): 231 to 238 s each on one H200.", "HSE06 relaxation and search for lower states, in the DFT code (170 atoms): 67 s on one H100.", "DD-r²SCAN relaxation and search for lower states of the perfect supercell, in the DFT code (168 atoms): 48 s on one H200.", "DD-r²SCAN relaxation and search for lower states, in the DFT code, 3 runs (170 atoms): 43 to 50 s each on one H200.", "r²SCAN relaxation and search for lower states of the perfect supercell, in the DFT code (168 atoms): 88 s on 16 vCPUs (AMD EPYC).", "r²SCAN relaxation and search for lower states, in the DFT code, 3 runs (170 atoms): 80 to 173 s each on 16 vCPUs (AMD EPYC)."]}